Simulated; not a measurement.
{"property": "local vibrational modes of a defect", "host": "silicon", "formula": "Si", "defect": "N on a site of Si paired with Se on a site of Si", "symbol": "N_Si–Se_Si", "charge": "0", "space_group_of_the_host": "Fd-3m", "series": ["Local modes of N on a site of Si paired with another defect, in silicon", "Local modes of N_Si–Se_Si in silicon, by charge", "Local modes of N_Si–Se_Si(0) across hosts"], "method": "Every value is calculated by DFT, and not measured, in the plane-wave PAW program VASP 6.6.1, and is in the meta-GGA r²SCAN unless it's under another method's name. The cell has 216 sites, on the lattice of r²SCAN in our DFT code, with one mean-value k-point, a cutoff of 500 eV and the PAW files N_GW_new, Se_GW and Si. Each run began with a rough one in PBEsol. The form and spin that it starts from were the lowest at this charge in HSE06, in a search of many sites, shapes and spins in our DFT code, on an earlier build, in which this charge is stable for some Fermi levels. That leaves out states whose carrier spreads into the host's bands. Such a search misses a lower form in about 4% of cases. r²SCAN relaxed that start, and moved the light atom (N#1) by ±0.02 Å along three axes. The other force constants began as the perfect supercell's in r²SCAN, with guessed springs for new bonds. Those that a local mode needs were then calculated, by further moves along it, until at least 95% of it lay along calculated moves. That analysis is by our own code. To compare methods, r²SCAN, the screened hybrid HSE06 and the GGAs PBEsol and RPBE were each set to relax the defect in a cell of 64 sites with one k-point, and to move it there along the highest of those modes, up to three (only the highest of a degenerate set), allowing for a small change in their shape. All keep that one lattice. Each method's own would change its values. There is no dispersion term, spin–orbit coupling, temperature or zero-point expansion of the lattice.", "lab_check": "For modes of heavier atoms, r²SCAN passed a check against 45 measured lines in semiconductors, with none in an oxide. It found no mode for one. Its harmonic values of the rest were 2.0% off on average and 9% at worst, and its changes between defects in one host were 8% off, with the right sign in 269 of the 270 that were over 3%. HSE06 was about 2% off, and PBEsol and RPBE 3 to 4% too low. Over both H and heavier atoms, 45 isotope shifts were 4.6% off. Most of the measured lines were read in abstracts, reviews and tables, and no mode in a gap of the host's bands was among them.", "known_error": "In four defects in silicon, a 2×2×2 k-mesh changed the local modes in this cell by at most 1.3%. But it changed the two of H beside Pt by 6% and 25%, and H beside Ag didn't converge on it, so a defect with a deep level and a soft bond can be much further off. Harder PAW files at 950 eV changed 115 defects' modes by 0.5% on average and 7% at most. Moving every atom changed three defects' by at most 0.2%. A mode near a band's edge can count as local in one cell and not in another, and one can be missed if it's weakly localised, above all in a gap, or if it lies mostly on a displaced neighbour. Under 1,000 cm⁻¹ HSE06's values, which come from its forces, are now and then rough. ", "definitions": "A local mode here lies outside the perfect crystal's phonon bands (over 1% above their top, or in a gap and 2.5% clear of them), and has at least 30% of its kinetic energy on the light atoms and their neighbours. The defect's other atoms may have modes of their own, which are given apart, and only where they were calculated and lie over 2% above the bands. The point group is that of the atoms within about 3 Å of the defect, to 0.05 Å. Modes that it makes degenerate are given as one, at their mean, since the cell's shape and its k-points can split them, and can lower the point group too. Wavenumbers are harmonic unless they're called anharmonic, and are for each element's commonest isotope. Whether a mode shows in infrared absorption or Raman scattering isn't calculated. A light atom's force constants and own wavenumbers are with every other atom held, along its three principal axes, and aren't lines of a spectrum. Its quartiles are those of the wavenumbers among which its kinetic energy along that axis is shared once all atoms move. Inside the host's bands these are rough, since they rest mostly on the perfect crystal's force constants, and are no sharp lines. A small v is a vacancy.", "notes": ["In the search this charge was stable over less than 0.15 eV of Fermi levels in HSE06, so it may not occur in equilibrium.", "In r²SCAN an empty level lies only 0.20 eV above a filled one of the same spin, which can soften its modes too much."], "structure_in_r²SCAN": {"shape": "One N lies 0.68 Å from a 4-fold site of Si, with 3 Si at 1.83 Å. One Se lies on a 4-fold site of Si, with 3 Si at 2.42 to 2.43 Å. Those two atoms are 3.17 Å apart.", "point_group": "C3v", "atoms_Å": {"N#1": "0.000 0.000 0.000", "Si#2": "0.849 1.384 -0.849", "Si#3": "0.851 -0.841 1.388", "Si#4": "-1.387 -0.842 -0.852", "Se#5": "-1.832 1.826 1.831"}, "largest_force_left_eV/Å": 0.006}, "electrons_in_r²SCAN": {"net_spin_μB": 1, "least_gap_within_one_spin_at_the_k_point_eV": 0.2, "energies_of_other_net_spins_above_it_unrelaxed_with_64_sites_and_one_k_point_eV": {"3 μB": 1.32}}, "top_of_the_host's_phonon_bands_in_r²SCAN": "519 cm⁻¹, from the force constants of a perfect cell of 216 sites.", "local_modes": [{"r²SCAN_wavenumber_cm⁻¹": 672, "degeneracy": 2, "split_in_this_cell_into_cm⁻¹": [675, 668], "lies": "29% above the host's phonon bands", "shares_of_its_kinetic_energy": {"N#1": 0.78, "Si#2": 0.07, "Si#3": 0.07, "Si#4": 0.07}, "isotopes_in_r²SCAN": [{"change": "¹⁵N in place of ¹⁴N at N#1", "wavenumber_cm⁻¹": 654, "shift_cm⁻¹": -17.7}], "by_method_with_64_sites_and_one_k_point_cm⁻¹": {"r²SCAN": 653, "HSE06": 669, "PBEsol": 652, "RPBE": 642}, "methods'_range_as_%_of_their_mean": 4.2}], "light_atoms_in_r²SCAN": [{"atom": "N#1", "neighbours_Å": {"Si#2": 1.832, "Si#3": 1.833, "Si#4": 1.833}, "principal_axes": [{"axis": "-0.38 -0.82 0.43", "force_constant_eV/Å²": 19.2, "own_wavenumber_cm⁻¹": 611, "quartiles_cm⁻¹": [670, 670, 670]}, {"axis": "0.72 0.03 0.69", "force_constant_eV/Å²": 18.8, "own_wavenumber_cm⁻¹": 604, "quartiles_cm⁻¹": [670, 670, 670]}, {"axis": "-0.58 0.57 0.58", "force_constant_eV/Å²": 6.18, "own_wavenumber_cm⁻¹": 346, "quartiles_cm⁻¹": [280, 340, 390]}]}], "bonds_by_method_with_64_sites_and_one_k_point_Å": {"mean from N#1 to Si#2, Si#3 and Si#4": {"r²SCAN": 1.839, "HSE06": 1.834, "PBEsol": 1.837, "RPBE": 1.848}}, "host_crystal": {"primitive_cell_Å": ["0.0000 2.7221 -2.7221", "-2.7221 -2.7221 0.0000", "0.0000 2.7221 2.7221"], "supercell_matrices": {"216 sites": [[-3, -6, -3], [-3, 0, 3], [-3, 0, -3]], "64 sites": [[-2, -4, -2], [-2, 0, 2], [-2, 0, -2]]}}, "run_times": ["r²SCAN relaxation, force constants and local modes, in VASP, in the main cell (216 atoms): 4,118 s on 32 vCPUs (AMD EPYC).", "r²SCAN relaxation and displacements, in VASP, in the small cell (64 atoms): 497 s on 16 vCPUs (AMD EPYC).", "HSE06 relaxation and displacements, in VASP, in the small cell (64 atoms): 634 s on 32 vCPUs (Intel Xeon).", "PBEsol relaxation and displacements, in VASP, in the small cell (64 atoms): 277 s on 16 vCPUs (AMD EPYC).", "RPBE relaxation and displacements, in VASP, in the small cell (64 atoms): 181 s on 16 vCPUs (AMD EPYC).", "r²SCAN single point at another spin, in VASP, in the small cell (64 atoms): 89 s on 16 vCPUs (AMD EPYC)."]}